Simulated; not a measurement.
{"title": "Diffusion of F through IrAl, as an interstitial", "series": ["F in intermetallic compounds, between the sites", "Light impurities in IrAl, between the sites"], "method": "Plane-wave PAW DFT in VASP 6.6.1, in a neutral periodic cell of the ideal crystal, of fixed size, with no spin–orbit coupling. The supercells have no spin, though PBEsol tested the guest's main structures for a moment. The learned potentials PET-OMat-S 1.0 and PET-MAD-S 1.6 proposed structures and shaped the optimiser's steps, and give none of the values. r²SCAN relaxed them with quicker settings: a coarse 2×2×2 k-mesh, a smearing of 0.2 eV, a cutoff of 400 eV, and softer PAW datasets, some with fewer semicore shells. Those also gave the guest's force constants, by central differences with the host held still. Its final energies are single points at 500 eV, with the recommended or harder datasets, on a 5×5×5 mesh in the coarse mesh's density (Harris's energy), extrapolated from a smearing of 0.1 eV to none. For those each structure was given any symmetry that it had within 0.1 Å, and stretched to those datasets' lattice, which was relaxed at 800 eV. r²SCAN+rVV10, PBEsol and RPBE gave single points at those structures on the coarse mesh, stretched to each one's own lattice (for r²SCAN+rVV10 only to first order, by the pressure), and take r²SCAN's correction for the mesh and its force constants. Each relaxed its own gases and elements.", "search": "Between them the potentials found 7 forms and tried 70 paths. r²SCAN's runs on those that could matter numbered 8 for single points, 3 for relaxations and 2 for searches for saddles. Each new saddle that converged was followed down to its ends. Twenty random cases were searched again, harder and from another seed but with the same potentials. They gave no path that was over 0.02 eV (1%) lower. The guest may push out a host atom that stays near, but the crystal has no other defect. In a real film, grain boundaries are often much faster than the lattice.", "definitions": "A migration barrier is the highest saddle of the lowest path found on which the guest can travel without end in those directions, over its lowest form. Directions are on the conventional cell's three axes. The diffusivity is a lone interstitial's, from harmonic transition-state theory for each hop found, summed over the crystal's network of them. It counts only the guest's own vibrations, and leaves out the host's, tunnelling, recrossing, expansion, melting and changes of phase. The theory fails where a barrier is under a few kT, and an error of 0.1 eV is 0.75 decades at 400 °C. The activation energy and D₀ are those of the tangent to ln D against 1/kT. The permeability is the interstitials' steady flux times a film's thickness, with 1 bar of each named gas on one side and no guest on the other. It assumes a dilute solution, surfaces in equilibrium with the gases, and that no compound of the guest forms, so under a reactive gas it's only a coefficient, to be scaled down to the guest's real activity. A relaxation volume is the defect's swelling of the crystal at a fixed shape: the rise in the cell's pressure times its volume, over the bulk modulus for an even scaling of the perfect crystal. A free crystal's can differ much where the crystal is anisotropic or its atoms shift under pressure, and a small one even in sign. The strain energy is roughly what the even swelling would release, and hasn't been taken off.", "known_errors": "We found no sound measurement for this sort of guest and host, so these values are unchecked. In tests, a still finer mesh moved barriers by up to 0.04 eV (3%) in eight cases, harder datasets at 600 eV by up to 0.01 eV (1%) in six, and a self-consistent density by as much in five. The fine mesh's own correction can be 0.2 eV (about 10%), so the path that the coarse one chose may not be quite the lowest. The cell's size wasn't tested. Relaxation volumes come from the coarse mesh, and were up to 12% off for five interstitials, and probably about 20% for copper's vacancy, though one doubtful test gave 50%. A hop that seemed to lie well under the highest had only one single point, which can miss its top.", "doubts": ["Some of these results are doubtful; see the notes after them."], "host": {"name": "IrAl", "structure": "CsCl type", "space_group": "Pm-3m (221)", "r²SCAN lattice constants, Å": [2.994, 2.994, 2.994], "r²SCAN bulk modulus, under a uniform stretch with no relaxation, GPa": 253, "supercell": "108 sites, about 13 Å or more from their images", "formation energy, eV per atom": {"r²SCAN": -1.07, "r²SCAN+rVV10": -1.06, "PBEsol": -0.94, "RPBE": -0.94}, "r²SCAN mean Bader charges, e": {"Ir": -2.25, "Al": 2.25}}, "traps": "In r²SCAN, the Al vacancy binds this guest by 1.91 eV. In r²SCAN, the Ir vacancy binds this guest by 3.47 eV. With vacancies in equilibrium, r²SCAN has at most about 10^-22 of the guests as interstitials at 400 °C. So a measured diffusivity would be that much lower, unless the guest moves faster with vacancies, which wasn't calculated. Such traps lower the effective diffusivity, but not the steady permeation by interstitials.", "values": {"migration barrier in all three dimensions, eV": {"static": {"r²SCAN": 0.47, "r²SCAN+rVV10": 0.47, "PBEsol": 0.35, "RPBE": 0.37}, "with zero-point energies": {"r²SCAN": 0.46, "r²SCAN+rVV10": 0.46, "PBEsol": 0.34, "RPBE": 0.36}}, "agreement": "r²SCAN, r²SCAN+rVV10, PBEsol and RPBE put the lowest static barrier from 0.35 to 0.47 eV, a spread of 26% of r²SCAN's value.", "diffusivity": {"log₁₀ D, with D in m²/s": {"100 °C": {"r²SCAN": -13.4, "r²SCAN+rVV10": -13.4, "PBEsol": -11.7, "RPBE": -12.1}, "400 °C": {"r²SCAN": -10.5, "r²SCAN+rVV10": -10.5, "PBEsol": -9.6, "RPBE": -9.8}, "800 °C": {"r²SCAN": -9.2, "r²SCAN+rVV10": -9.2, "PBEsol": -8.6, "RPBE": -8.7}}, "activation energy at 400 °C, eV": {"r²SCAN": 0.47, "r²SCAN+rVV10": 0.47, "PBEsol": 0.35, "RPBE": 0.38}, "log₁₀ D₀ at 400 °C, with D₀ in m²/s": {"r²SCAN": -7.0, "r²SCAN+rVV10": -7.0, "PBEsol": -7.0, "RPBE": -7.0}}, "log₁₀ of the permeability, in atoms m⁻¹ s⁻¹": {"under F₂": {"100 °C": {"r²SCAN": -15.2, "r²SCAN+rVV10": -14.6, "PBEsol": -13.7, "RPBE": -15.4}, "400 °C": {"r²SCAN": -0.3, "r²SCAN+rVV10": 0.0, "PBEsol": 0.5, "RPBE": -0.5}, "800 °C": {"r²SCAN": 6.6, "r²SCAN+rVV10": 6.8, "PBEsol": 7.2, "RPBE": 6.5}}, "under HF and H₂": {"100 °C": {"r²SCAN": -52.6, "r²SCAN+rVV10": -52.0, "PBEsol": -50.8, "RPBE": -51.2}, "400 °C": {"r²SCAN": -21.2, "r²SCAN+rVV10": -20.9, "PBEsol": -20.2, "RPBE": -20.4}, "800 °C": {"r²SCAN": -6.6, "r²SCAN+rVV10": -6.3, "PBEsol": -5.9, "RPBE": -6.1}}}}, "the lowest form, in r²SCAN": {"form": "The guest lies 1.55 Å from the nearest site, which is one of Al.", "guest's nearest atoms' distances, Å": {"Al": [1.78, 1.78], "Ir": [2.23, 2.23]}, "guest's Bader charge, e": -0.96, "guest's Bader volume, Å³": 8.1, "quanta of the guest's vibrations, meV": [41, 44, 62], "relaxation volume, Å³": 14.4, "strain energy of the fixed cell, eV": 0.11, "atoms around the guest (x y z from it, Å)": "Al 0.50 1.71 0.00; Al 0.50 -1.71 0.00; Ir -1.33 0.00 1.79; Ir -1.33 0.00 -1.79; Ir 2.04 0.00 -1.58; Ir 2.04 0.00 1.58; Al -2.61 -1.43 0.00; Al -2.61 1.43 0.00; Al 0.39 -1.45 2.99; Al 0.39 1.45 -2.99; Al 0.39 -1.45 -2.99; Al 0.39 1.45 2.99"}, "the highest saddle for travel in all three dimensions, in r²SCAN": {"on a hop in which": "the guest moves 1.57 Å", "form": "The guest lies 1.47 Å from the nearest site, which is one of Al.", "guest's nearest atoms' distances, Å": {"Al": [1.75, 2.28, 2.28], "Ir": [2.07, 2.07]}, "guest's Bader charge, e": -0.92, "guest's Bader volume, Å³": 8.0, "quanta of the guest's vibrations across the path, meV": [57, 68], "relaxation volume, Å³": 14.9, "strain energy of the fixed cell, eV": 0.12, "atoms around the guest (x y z from it, Å)": "Al -1.24 0.00 -1.24; Ir 0.53 1.93 0.53; Ir 0.53 -1.93 0.53; Al 2.00 0.00 -1.08; Al -1.08 0.00 2.00; Al 1.95 0.00 1.95; Ir -2.54 -1.52 0.47; Ir 0.47 1.52 -2.54; Ir 0.47 -1.52 -2.54; Ir -2.54 1.52 0.47; Al -1.04 3.04 -1.04; Al -1.04 -3.04 -1.04"}, "path": {"about": "These hops can be repeated without end, with any steps between forms that differ by under 0.35 Å, which are taken to have no barrier and aren't listed. Energies here are r²SCAN's with the quicker settings, which can be 0.1 eV or more off, over form A, which is the lowest. A form with no energy wasn't fully relaxed in DFT, and its shape may be a learned potential's.", "forms": {"A": {"energy, eV": 0.0, "form": "The guest lies 1.55 Å from the nearest site, which is one of Al.", "guest's nearest atoms' distances, Å": {"Al": [1.78, 1.78], "Ir": [2.23, 2.23]}}, "B": {"energy, eV": null, "form": "The guest lies 1.49 Å from the nearest site, which is one of Al.", "guest's nearest atoms' distances, Å": {"Al": [1.77, 1.77]}}}, "hops": [{"from": "A", "to": "B", "top, eV": null, "note": "No saddle was shown to join these forms. The path is a learned potential's or a straight one, which DFT checked only by single points."}, {"from": "B", "to": "A", "top, eV": null, "note": "No saddle was shown to join these forms. The path is a learned potential's or a straight one, which DFT checked only by single points."}, {"from": "A", "to": "A", "in which": "the guest moves 1.57 Å", "top, eV": 0.5}]}, "notes_on_the_results": {"doubts": ["In r²SCAN, vacancies of all its elements, in the crystal's own proportions, cost only -0.02 eV each. So the real crystal is probably full of them, and the ideal one may describe it poorly."]}, "run_times": ["a perfect crystal, relaxed in r²SCAN in VASP, 4 runs (1 to 2 atoms): 28 to 86 s each on 32 vCPUs (AMD EPYC, Intel Xeon).", "a perfect crystal, relaxed in PBEsol in VASP, 3 runs (1 to 2 atoms): 27 to 42 s each on 32 vCPUs (AMD EPYC).", "a perfect crystal, relaxed in RPBE in VASP, 3 runs (1 to 2 atoms): 27 to 52 s each on 32 vCPUs (AMD EPYC).", "a perfect crystal, relaxed in r²SCAN+rVV10 in VASP, 3 runs (1 to 2 atoms): 52 to 92 s each on 32 vCPUs (AMD EPYC, Intel Xeon).", "a reference gas, relaxed in r²SCAN in VASP, with its vibrations, 3 runs (2 atoms): 197 to 355 s each on 16 vCPUs (AMD EPYC, Intel Xeon).", "a reference gas, relaxed in PBEsol in VASP, with its vibrations, 3 runs (2 atoms): 142 to 195 s each on 16 vCPUs (AMD EPYC, Intel Xeon).", "a reference gas, relaxed in RPBE in VASP, with its vibrations, 3 runs (2 atoms): 90 to 153 s each on 16 vCPUs (AMD EPYC).", "a reference gas, relaxed in r²SCAN+rVV10 in VASP, with its vibrations, 3 runs (2 atoms): 550 to 829 s each on 16 vCPUs (AMD EPYC).", "single points in r²SCAN and r²SCAN+rVV10 in VASP, with Bader charges by critic2, and r²SCAN's levels on the fine mesh, 3 runs (108 to 109 atoms): 1,944 to 3,987 s each on 32 vCPUs (AMD EPYC, Intel Xeon).", "a PBEsol single point in VASP, on the coarse mesh, 3 runs (108 to 109 atoms): 553 to 671 s each on 16 vCPUs (AMD EPYC, Intel Xeon).", "a RPBE single point in VASP, on the coarse mesh, 3 runs (108 to 109 atoms): 495 to 761 s each on 16 vCPUs (AMD EPYC, Intel Xeon).", "a search for forms and paths with the learned potential PET-OMat-S 1.0, which only proposes structures (109 atoms): 366 s on 8 vCPUs (AMD EPYC).", "a search for forms and paths with the learned potential PET-MAD-S 1.6, which only proposes structures (109 atoms): 1,396 s on 8 vCPUs (AMD EPYC).", "the choice of the next runs, with any further paths from the learned potential PET-OMat-S 1.0, 4 runs: 2 to 4 s each on 4 vCPUs (AMD EPYC, Intel Xeon).", "a r²SCAN single point in VASP, to screen a proposed structure, 8 runs (109 atoms): 333 to 595 s each on 16 vCPUs (AMD EPYC, Intel Xeon).", "a r²SCAN relaxation in VASP, with the guest's force constants, 3 runs (109 atoms): 2,411 to 4,061 s each on 32 vCPUs (AMD EPYC, Intel Xeon).", "a r²SCAN search for a saddle in VASP, with the guest's force constants and a descent to its ends, 2 runs (109 atoms): 1,801 to 3,226 s each on 32 vCPUs (AMD EPYC).", "PBEsol single points in VASP, with and without spin, 2 runs (109 atoms): 1,597 to 2,187 s each on 16 vCPUs (AMD EPYC, Intel Xeon)."]}